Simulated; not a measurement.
{"formula": "YGe2", "space_group": "Cmcm", "property": "Bader charges", "method": {"name": "r²SCAN, with Bader's analysis of the density", "program": "our DFT code", "known_error": "In our tests on over 100 crystals, our DFT code's and VASP's mean charges of an element differed by 0.01 e in the median, and by about 0.3 e at most, in perchlorates, where our DFT code's match a calculation with all the electrons."}, "notes": ["Sites are numbered by element in the order of the structure's list, and are given only where an element's atoms differ by 0.05 e or more.", "A Bader charge is not an oxidation state: in a salt it's usually smaller, and in an alloy it also counts how the atoms share the space.", "Our own script averages the atoms' charges, and gives any maximum of the density on a bond between two like atoms of a non-metal or metalloid to those atoms.", "Electrons between the atoms, as in an electride, count as an atom's unless the density has a maximum there."], "values": {"mean_charges_e": {"Y": 1.64, "Ge": -0.82}, "charges_of_unlike_sites_e": {"Ge1": -0.99, "Ge2": -0.65}, "mean_basin_volumes_Å3": {"Y": 15.7, "Ge": 24.4}}, "structure": {"cell": {"a": 3.992, "b": 16.644, "c": 3.881}, "sites": [["Y", "4c", 0, 0.1068, 0.25], ["Ge", "4c", 0, 0.4526, 0.25], ["Ge", "4c", 0, 0.7455, 0.25]], "relaxed_in": "r²SCAN", "starting_structure": "a guess, made by putting other elements into another crystal's structure, and relaxing or resizing it with learned potentials"}, "ground_state": {"method": "r²SCAN", "program": "our DFT code", "energy_above_hull_meV_per_atom": 33, "magnetic_order": "none"}, "run_times": {"this_property": ["Our DFT code, r²SCAN single point with Bader charges (6 atoms, 720 k-points): 23 s on 4 vCPUs (AMD EPYC)."]}}